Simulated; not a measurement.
{"material": "P-3m1 ThCu₂P₂(0001) on Fm-3m YN(100)", "family": "junctions of semiconductors and insulators", "design": {"substrate": "YN", "film": "ThCu2P2", "fit": 1}, "method": "One abrupt interface between two stoichiometric slabs in vacuum, at 0 K, with the film strained to the substrate. Indices are on the axes of each space group's standard setting. Each crystal was relaxed beforehand in r²SCAN+rVV10 in VASP. The learned potential PET-MAD ranked its faces and endings, and with D3 chose the arrangement, and but for magnetic metals and some other magnets set the film's thinning and inner displacements and each slab's far face, which DFT holds as they are. r²SCAN+rVV10 in our DFT code (PAW, 480 eV, dipole correction) relaxed up to 6 Å on each side of the interface, and the same atoms of each slab alone, for up to three pairs of endings. The values are those of the pair with the highest work of separation less the cost of its two cuts, which is the potential's less what the bare slabs gain in DFT. Band edges are those of the unstrained bulk crystals in HSE06, plus any spin–orbit shift from r²SCAN in VASP, lined up by the atoms' potentials in each slab's middle, and followed to the interface along any field there.", "check_against_measurements": {"summary": "The valence offsets were compared with published measurements on 103 pairs, whatever face was measured, and the conduction offsets on 40, many of them derived from measured gaps. They were 0.91 and 0.93 eV off (root mean square). Half of the valence offsets were within 0.38 eV, but 19 missed by over 1 eV, and the worst by 3.9 eV. Sorted afterwards, those with a face that is said to be made neutral by a partly filled plane, or with a warning of a field, did no better than predicting no change, and those with a gap of over 6 eV were about 1.2 eV off. The work and the dipole are unchecked. About a fifth of the library was added after this comparison: most of its magnets, ordered alloys and semimetals, every crystal of over 24 atoms, and those with Pr, Nd or a noble gas.", "properties": {"valence offset": {"bar": "missed, with a mean error in a change of 0.92 eV, against a bar of 0.35 and 1.76 for predicting no change", "least_change_taken_as_resolved": "0.95 eV"}, "conduction offset": {"bar": "missed, with a mean error in a change of 0.70 eV, against a bar of 0.35 and 1.42 for predicting no change", "least_change_taken_as_resolved": "0.95 eV"}}}, "known_limit": "Our DFT code often warns that a k-mesh, which is shifted off Γ, lacks the crystal's symmetry. For 107 bulk crystals with that warning, the HSE06 gaps were within 0.1 eV of VASP's. Its effect on the slabs is untested.", "warnings": ["Nothing tests how far the two crystals would react in time, or whether this interface could be grown. Other faces, endings or oxygen contents can give very different values."], "caution": "Some of these results are doubtful; see the notes after them.", "substrate": {"formula": "YN", "space_group": "Fm-3m", "lattice_lengths_A": [4.887, 4.887, 4.887], "face": "(100)", "cells_in_the_ending": 1, "outer_planes_before_relaxing": "YN, YN at 2.4 Å", "on_the_relaxed_bare_face": "each element's outermost atom lies at a depth of 0.0 Å for Y and 0.0 Å for N", "hse06_gap_eV": 1.06, "r2scan_rvv10_gap_without_spin_orbit_coupling_eV": 0.55, "spin_orbit_coupling_included": true, "bare_ionisation_energy_eV": 3.98, "bare_electron_affinity_eV": 2.92}, "film": {"formula": "ThCu2P2", "space_group": "P-3m1", "lattice_lengths_A": [3.998, 3.998, 6.475], "face": "(0001)", "cells_in_the_ending": 1, "outer_planes_before_relaxing": "Cu, P at 0.6 Å, Th at 2.4 Å", "on_the_relaxed_bare_face": "each element's outermost atom lies at a depth of 0.0 Å for Cu, 0.3 Å for P and 2.0 Å for Th", "note": "The lattice lengths are the unstrained crystal's, and the bare levels the strained film's.", "hse06_gap_eV": 0.35, "r2scan_rvv10_gap_without_spin_orbit_coupling_eV": 0.2, "spin_orbit_coupling_included": true, "bare_ionisation_energy_eV": 4.9, "bare_electron_affinity_eV": 4.55}, "fit": "5 cells of ThCu₂P₂(0001) on 6 of YN(100), with [1-100] along [011], in 71.6 Å² and 220 atoms; the film is strained by +3.7% and −0.2% in the plane and −0.9% along its normal", "values": {"valence_offset_eV": 0.44, "conduction_offset_eV": -0.28, "work_of_separation_J_per_m2": 1.57, "shortest_distance_across_A": 1.96, "interface_dipole_eV": 1.35, "alignment": "straddling (type I), with the lower conduction edge in ThCu₂P₂ and the higher valence edge in ThCu₂P₂"}, "standard_errors": {}, "definitions": {"valence_offset_eV": "The film's valence edge less the substrate's.", "conduction_offset_eV": "The film's conduction edge less the substrate's.", "work_of_separation_J_per_m2": "The energy to part the interface into two relaxed slabs, with the film still strained.", "shortest_distance_across_A": "The shortest distance between an atom of the substrate and one of the film.", "interface_dipole_eV": "How far joining raises the film's levels against the substrate's, from where a common vacuum level puts them."}, "search": ["the learned potential PET-MAD, with D3's dispersion, relaxed 32 placings, and has a work of separation of 1.71 J/m² for this one", "YN ends, before relaxing and in one cell of its face, in YN, YN at 2.4 Å", "ThCu₂P₂ ends, before relaxing and in one cell of its face, in Cu, P at 0.6 Å, Th at 2.4 Å"], "other_endings": [], "bonding": "shortest distance across 1.96 Å (Cu–N, the film's atom first); contacts within 1.17 times their covalent radii and 0.7 Å of both atoms' shortest: Cu–N 5.6 per nm² at 1.96–2.06 Å, P–Y 7.0 per nm² at 2.92–3.20 Å, Cu–Y 2.8 per nm² at 3.01–3.24 Å", "structure": {"cell_A": [[-6.911, 0.0, 0.0], [-3.455, -10.366, 0.0], [0.0, 0.0, 61.44]], "symbols": "Y N Y N Y N Y N Y N Y N Y N Y N Y N Y N Y N Y N Y N Y N Y N Y N Y N Y N Y N Y N Y N Y N Y N Y N Y N Y N Y N Y N Y N Y N Y N Y N Y N Y N Y N Y N Y N Y N Y N Y N Y N Y N Y N Y N Y N Y N Y N Y N Y N Y N Y N Y N Y N Y N Y N Y N Y N Y N Y N Y N Cu P Th P Cu Cu P Th P Cu Cu P Th P Cu Cu P Th P Cu Cu P Th P Cu Cu P Th P Cu Cu P Th P Cu Cu P Th P Cu Cu P Th P Cu Cu P Th P Cu Cu P Th P Cu Cu P Th P Cu Cu P Th P Cu Cu P Th P Cu Cu P Th P Cu Cu P Th P Cu Cu P Th P Cu Cu P Th P Cu Cu P Th P Cu Cu P Th P Cu", "substrate_atoms": 120, "positions_from_the_learned_potential_A": [[-5.18, -5.18, 6.91], [-3.46, -3.46, 6.95], [-6.91, -6.91, 9.29], [-5.19, -5.18, 9.28], [-5.18, -5.18, 11.75], [-3.46, -6.91, 11.75], [-3.46, -3.46, 14.19], [-5.18, -5.18, 14.19], [-5.18, -5.18, 16.63], [-6.91, -3.46, 16.63], [-6.91, -6.91, 19.08], [-5.18, -5.18, 19.08], [-5.18, -5.18, 21.52], [-3.46, -6.91, 21.52], [-6.91, -6.91, 23.96], [-5.18, -5.18, 23.96], [-5.18, -5.18, 26.43], [-6.89, -3.45, 26.45], [-6.94, -6.86, 28.86], [-5.16, -5.2, 28.82], [-5.18, -1.73, 6.91], [-3.46, -0.0, 6.95], [-6.91, -3.46, 9.29], [-5.19, -1.73, 9.28], [-5.18, -1.73, 11.75], [-3.46, -3.46, 11.75], [-3.46, -0.0, 14.19], [-5.18, -1.73, 14.19], [-5.18, -1.73, 16.63], [-6.91, -0.0, 16.63], [-6.91, -3.46, 19.08], [-5.18, -1.73, 19.08], [-5.18, -1.73, 21.52], [-3.46, -3.46, 21.52], [-6.91, -3.46, 23.96], [-5.18, -1.73, 23.96], [-5.18, -1.74, 26.43], [-6.91, -0.0, 26.45], [-6.93, -3.46, 28.88], [-5.17, -1.7, 28.82], [-8.64, -5.18, 6.91], [-6.92, -3.46, 6.95], [-3.45, -6.91, 9.29], [-1.73, -5.18, 9.28], [-1.73, -5.18, 11.75], [-6.91, -6.91, 11.75], [-6.91, -3.46, 14.19], [-1.73, -5.18, 14.19], [-1.73, -5.18, 16.63], [-3.46, -3.46, 16.63], [-3.46, -6.91, 19.08], [-1.73, -5.18, 19.08], [-1.73, -5.18, 21.52], [-6.91, -6.91, 21.52], [-3.46, -6.91, 23.96], [-1.73, -5.18, 23.96], [-8.63, -5.18, 26.39], [-3.48, -3.45, 26.4], [-3.45, -6.88, 28.81], [-1.73, -5.15, 28.67], [-1.73, -1.73, 6.91], [-0.0, -0.0, 6.95], [-3.45, -3.46, 9.29], [-1.73, -1.73, 9.28], [-1.73, -1.73, 11.75], [-6.91, -3.46, 11.75], [-0.0, -0.0, 14.19], [-1.73, -1.73, 14.19], [-1.73, -1.73, 16.63], [-3.46, -0.0, 16.63], [-3.46, -3.46, 19.08], [-1.73, -1.73, 19.08], [-1.73, -1.73, 21.52], [-6.91, -3.46, 21.52], [-3.46, -3.46, 23.96], [-1.73, -1.73, 23.96], [-1.71, -1.73, 26.4], [-6.93, -10.36, 26.42], [-3.4, -3.46, 28.83], [-1.73, -1.76, 28.68], [-5.18, -8.64, 6.91], [-3.46, -6.91, 6.95], [-6.91, -10.37, 9.29], [-5.19, -8.64, 9.28], [-5.18, -8.64, 11.75], [-0.0, 0.0, 11.75], [-3.46, -6.91, 14.19], [-5.18, -8.64, 14.19], [-5.18, -8.64, 16.63], [-6.91, -6.91, 16.63], [-3.46, 0.0, 19.08], [-5.18, -8.64, 19.08], [-5.18, -8.64, 21.52], [-0.0, 0.0, 21.52], [-3.46, 0.0, 23.96], [-5.18, -8.64, 23.96], [-5.19, -8.64, 26.43], [-6.91, -6.91, 26.45], [-3.44, -0.03, 28.82], [-5.21, -8.7, 28.77], [-8.64, -8.64, 6.91], [-6.92, -6.91, 6.95], [-10.36, -10.37, 9.29], [-8.64, -8.64, 9.28], [-8.64, -8.64, 11.75], [-3.46, 0.0, 11.75], [-6.91, -6.91, 14.19], [-8.64, -8.64, 14.19], [-8.64, -8.64, 16.63], [-3.46, -6.91, 16.63], [0.0, 0.0, 19.08], [-8.64, -8.64, 19.08], [-8.64, -8.64, 21.52], [-3.46, 0.0, 21.52], [0.0, 0.0, 23.96], [-8.64, -8.64, 23.96], [-8.64, -8.64, 26.43], [-3.47, -6.91, 26.41], [-0.02, -0.05, 28.86], [-8.66, -8.57, 28.77], [-7.62, -5.92, 54.53], [-1.85, -3.84, 54.32], [-6.45, -3.84, 52.57], [-7.58, -5.91, 50.87], [-1.81, -3.84, 50.23], [-7.6, -5.92, 48.47], [-1.83, -3.84, 47.86], [-6.43, -3.84, 46.15], [-7.57, -5.91, 44.43], [-1.81, -3.84, 43.82], [-7.6, -5.92, 42.05], [-1.83, -3.84, 41.44], [-6.43, -3.84, 39.73], [-7.57, -5.91, 38.01], [-1.81, -3.84, 37.4], [-7.3, -5.47, 35.65], [-1.54, -3.42, 35.05], [-6.1, -3.43, 33.42], [-7.22, -5.42, 31.67], [-1.53, -3.43, 31.49], [-4.17, -7.99, 54.53], [-5.3, -5.92, 54.32], [-3.0, -5.91, 52.57], [-4.12, -7.99, 50.87], [-5.26, -5.91, 50.23], [-4.14, -7.99, 48.47], [-5.29, -5.92, 47.86], [-2.97, -5.91, 46.15], [-4.11, -7.99, 44.43], [-5.26, -5.91, 43.82], [-4.14, -7.99, 42.05], [-5.29, -5.92, 41.44], [-2.97, -5.91, 39.73], [-4.11, -7.99, 38.01], [-5.26, -5.91, 37.4], [-3.87, -7.56, 35.63], [-4.99, -5.52, 35.06], [-2.67, -5.52, 33.36], [-3.81, -7.48, 31.66], [-5.03, -5.31, 30.9], [-0.71, -1.77, 54.53], [-5.3, -10.06, 54.32], [-9.91, -10.06, 52.57], [-0.67, -1.77, 50.87], [-5.26, -10.06, 50.23], [-0.68, -1.77, 48.47], [-5.29, -10.06, 47.86], [-9.88, -10.06, 46.15], [-0.66, -1.77, 44.43], [-5.26, -10.06, 43.82], [-0.68, -1.77, 42.05], [-5.29, -10.06, 41.44], [-9.88, -10.06, 39.73], [-0.66, -1.77, 38.01], [-5.26, -10.06, 37.4], [-7.31, -1.3, 35.65], [-5.02, -9.61, 35.03], [-9.64, -9.69, 33.34], [-7.23, -1.43, 31.67], [-5.34, -8.85, 30.74], [-7.62, -10.06, 54.53], [-8.76, -7.99, 54.32], [-6.45, -7.99, 52.57], [-7.58, -10.06, 50.87], [-8.72, -7.99, 50.23], [-7.6, -10.06, 48.47], [-8.74, -7.99, 47.86], [-6.43, -7.99, 46.15], [-7.57, -10.06, 44.43], [-8.72, -7.99, 43.82], [-7.6, -10.06, 42.05], [-8.74, -7.99, 41.44], [-6.43, -7.99, 39.73], [-7.57, -10.06, 38.01], [-8.72, -7.99, 37.4], [-7.32, -9.59, 35.63], [-8.48, -7.59, 35.03], [-6.18, -7.54, 33.34], [-7.26, -9.74, 31.67], [-8.8, -8.4, 30.74], [-4.17, -3.84, 54.53], [-5.3, -1.77, 54.32], [-3.0, -1.77, 52.57], [-4.12, -3.84, 50.87], [-5.26, -1.77, 50.23], [-4.14, -3.84, 48.47], [-5.29, -1.77, 47.86], [-2.97, -1.77, 46.15], [-4.11, -3.84, 44.43], [-5.26, -1.77, 43.82], [-4.14, -3.84, 42.05], [-5.29, -1.77, 41.44], [-2.97, -1.77, 39.73], [-4.11, -3.84, 38.01], [-5.26, -1.77, 37.4], [-3.83, -3.38, 35.65], [-4.99, -1.31, 35.06], [-2.68, -1.34, 33.37], [-3.81, -3.44, 31.69], [-5.05, -1.59, 30.89]], "relaxed_positions_A": [[-5.18, -5.18, 6.91], [-3.46, -3.46, 6.95], [-6.91, -6.91, 9.29], [-5.19, -5.18, 9.28], [-5.18, -5.18, 11.75], [-3.46, -6.91, 11.75], [-3.46, -3.46, 14.19], [-5.18, -5.18, 14.19], [-5.18, -5.18, 16.63], [-6.91, -3.46, 16.63], [-6.91, -6.91, 19.08], [-5.18, -5.18, 19.08], [-5.18, -5.18, 21.52], [-3.46, -6.91, 21.52], [-6.91, -6.91, 23.96], [-5.18, -5.18, 23.96], [-5.18, -5.18, 26.41], [-6.89, -3.45, 26.43], [-6.95, -6.84, 28.85], [-5.17, -5.2, 28.8], [-5.18, -1.73, 6.91], [-3.46, -0.0, 6.95], [-6.91, -3.46, 9.29], [-5.19, -1.73, 9.28], [-5.18, -1.73, 11.75], [-3.46, -3.46, 11.75], [-3.46, 0.0, 14.19], [-5.18, -1.73, 14.19], [-5.18, -1.73, 16.63], [-6.91, 0.0, 16.63], [-6.91, -3.46, 19.08], [-5.18, -1.73, 19.08], [-5.18, -1.73, 21.52], [-3.46, -3.46, 21.52], [-6.91, -3.46, 23.96], [-5.18, -1.73, 23.96], [-5.18, -1.73, 26.41], [-6.91, -0.0, 26.44], [-6.93, -3.45, 28.84], [-5.17, -1.7, 28.8], [-8.64, -5.18, 6.91], [-6.92, -3.46, 6.95], [-3.45, -6.91, 9.29], [-1.73, -5.18, 9.28], [-1.73, -5.18, 11.75], [-6.91, -6.91, 11.75], [-6.91, -3.46, 14.19], [-1.73, -5.18, 14.19], [-1.73, -5.18, 16.63], [-3.46, -3.46, 16.63], [-3.46, -6.91, 19.08], [-1.73, -5.18, 19.08], [-1.73, -5.18, 21.52], [-6.91, -6.91, 21.52], [-3.46, -6.91, 23.96], [-1.73, -5.18, 23.96], [-8.63, -5.18, 26.38], [-3.47, -3.45, 26.39], [-3.45, -6.88, 28.8], [-1.73, -5.15, 28.66], [-1.73, -1.73, 6.91], [-0.0, -0.0, 6.95], [-3.45, -3.46, 9.29], [-1.73, -1.73, 9.28], [-1.73, -1.73, 11.75], [-6.91, -3.46, 11.75], [0.0, 0.0, 14.19], [-1.73, -1.73, 14.19], [-1.73, -1.73, 16.63], [-3.46, 0.0, 16.63], [-3.46, -3.46, 19.08], [-1.73, -1.73, 19.08], [-1.73, -1.73, 21.52], [-6.91, -3.46, 21.52], [-3.46, -3.46, 23.96], [-1.73, -1.73, 23.96], [-1.72, -1.73, 26.38], [-6.93, -10.36, 26.41], [-3.4, -3.45, 28.81], [-1.73, -1.76, 28.67], [-5.18, -8.64, 6.91], [-3.46, -6.91, 6.95], [-6.91, -10.37, 9.29], [-5.19, -8.64, 9.28], [-5.18, -8.64, 11.75], [0.0, 0.0, 11.75], [-3.46, -6.91, 14.19], [-5.18, -8.64, 14.19], [-5.18, -8.64, 16.63], [-6.91, -6.91, 16.63], [-3.46, 0.0, 19.08], [-5.18, -8.64, 19.08], [-5.18, -8.64, 21.52], [0.0, 0.0, 21.52], [-3.46, 0.0, 23.96], [-5.18, -8.64, 23.96], [-5.19, -8.63, 26.42], [-6.91, -6.91, 26.44], [-3.45, -0.03, 28.81], [-5.21, -8.7, 28.76], [-8.64, -8.64, 6.91], [-6.92, -6.91, 6.95], [-10.36, -10.37, 9.29], [-8.64, -8.64, 9.28], [-8.64, -8.64, 11.75], [-3.46, 0.0, 11.75], [-6.91, -6.91, 14.19], [-8.64, -8.64, 14.19], [-8.64, -8.64, 16.63], [-3.46, -6.91, 16.63], [0.0, 0.0, 19.08], [-8.64, -8.64, 19.08], [-8.64, -8.64, 21.52], [-3.46, 0.0, 21.52], [0.0, 0.0, 23.96], [-8.64, -8.64, 23.96], [-8.64, -8.64, 26.42], [-3.47, -6.91, 26.41], [-0.04, -0.06, 28.84], [-8.66, -8.57, 28.76], [-7.57, -5.19, 54.56], [-1.8, -3.11, 54.35], [-6.41, -3.11, 52.6], [-7.53, -5.18, 50.9], [-1.76, -3.11, 50.26], [-7.55, -5.18, 48.5], [-1.79, -3.11, 47.89], [-6.38, -3.11, 46.17], [-7.52, -5.18, 44.46], [-1.76, -3.11, 43.84], [-7.55, -5.18, 42.08], [-1.79, -3.11, 41.47], [-6.38, -3.11, 39.75], [-7.52, -5.18, 38.04], [-1.76, -3.11, 37.42], [-7.29, -5.55, 35.71], [-1.52, -3.45, 35.11], [-6.08, -3.43, 33.45], [-7.22, -5.43, 31.7], [-1.51, -3.43, 31.45], [-4.12, -7.26, 54.56], [-5.25, -5.18, 54.35], [-2.95, -5.18, 52.6], [-4.08, -7.26, 50.9], [-5.21, -5.18, 50.26], [-4.09, -7.26, 48.5], [-5.24, -5.18, 47.89], [-2.92, -5.18, 46.17], [-4.06, -7.26, 44.46], [-5.21, -5.18, 43.84], [-4.09, -7.26, 42.08], [-5.24, -5.18, 41.47], [-2.92, -5.18, 39.75], [-4.06, -7.26, 38.04], [-5.21, -5.18, 37.42], [-3.84, -7.62, 35.69], [-4.96, -5.55, 35.11], [-2.66, -5.52, 33.39], [-3.79, -7.51, 31.68], [-5.06, -5.28, 30.86], [-0.66, -1.04, 54.56], [-5.25, -9.33, 54.35], [-9.86, -9.33, 52.6], [-0.62, -1.04, 50.9], [-5.21, -9.33, 50.26], [-0.64, -1.04, 48.5], [-5.24, -9.33, 47.89], [-9.83, -9.33, 46.17], [-0.61, -1.04, 44.46], [-5.21, -9.33, 43.84], [-0.64, -1.04, 42.08], [-5.24, -9.33, 41.47], [-9.83, -9.33, 39.75], [-0.61, -1.04, 38.04], [-5.21, -9.33, 37.42], [-7.29, -1.39, 35.71], [-4.99, -9.65, 35.08], [-9.61, -9.69, 33.37], [-7.22, -1.43, 31.71], [-5.34, -8.82, 30.72], [-7.57, -9.33, 54.56], [-8.71, -7.26, 54.35], [-6.41, -7.25, 52.6], [-7.53, -9.33, 50.9], [-8.67, -7.26, 50.26], [-7.55, -9.33, 48.5], [-8.7, -7.26, 47.89], [-6.38, -7.25, 46.17], [-7.52, -9.33, 44.46], [-8.67, -7.26, 43.84], [-7.55, -9.33, 42.08], [-8.7, -7.26, 41.47], [-6.38, -7.25, 39.75], [-7.52, -9.33, 38.04], [-8.67, -7.26, 37.42], [-7.29, -9.67, 35.69], [-8.45, -7.61, 35.08], [-6.15, -7.54, 33.37], [-7.24, -9.72, 31.68], [-8.81, -8.44, 30.71], [-4.12, -3.11, 54.56], [-5.25, -1.04, 54.35], [-2.95, -1.04, 52.6], [-4.08, -3.11, 50.9], [-5.21, -1.04, 50.26], [-4.09, -3.11, 48.5], [-5.24, -1.04, 47.89], [-2.92, -1.03, 46.17], [-4.06, -3.11, 44.46], [-5.21, -1.04, 43.84], [-4.09, -3.11, 42.08], [-5.24, -1.04, 41.47], [-2.92, -1.03, 39.75], [-4.06, -3.11, 38.04], [-5.21, -1.04, 37.42], [-3.81, -3.47, 35.71], [-4.96, -1.35, 35.11], [-2.66, -1.35, 33.39], [-3.8, -3.44, 31.7], [-5.07, -1.62, 30.85]], "largest_force_eV_per_A": 0.046}, "notes_on_the_results": {"warnings": ["In the slab of ThCu₂P₂, the elements' potentials have shifted from the bulk's by amounts that differ by 0.26 eV, and their mean places its edges.", "The joined cell has rearranged, moving an atom of Cu in ThCu₂P₂ by 1.2 Å, and another search could end elsewhere."]}, "run_times": ["structure search with the learned potential PET-MAD and D3 (220 atoms): 394 s on 16 vCPUs (AMD EPYC).", "r²SCAN+rVV10 potentials and edges of a bulk crystal in our DFT code, 2 runs (2 to 5 atoms): 4 to 8 s each on 16 vCPUs (AMD EPYC).", "HSE06 band edges of a bulk crystal in our DFT code, 2 runs (2 to 5 atoms): 5 to 13 s each on 16 vCPUs (AMD EPYC, Intel Xeon).", "r²SCAN+rVV10 relaxation of a slab in our DFT code, 3 runs (100 to 220 atoms): 98 to 2,240 s each on 16 vCPUs (Intel Xeon).", "r²SCAN+rVV10 single point of a slab in our DFT code, 3 runs (100 to 220 atoms): 98 to 898 s each on 16 vCPUs (Intel Xeon)."]}